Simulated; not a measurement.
{"property": "energy of a planar fault", "host": "Nb", "host_structure": "bcc", "fault": "coherent twin boundary on (1 1 2)", "condition": "−2% of biaxial strain", "series": ["The coherent twin boundary on (1 1 2) in bcc Nb, by biaxial strain"], "definition": "The energy is the excess over the perfect crystal, for each unit of the fault's area. The crystal is mirrored across the boundary. As it relaxed, its two sides moved 0.5 Å sideways from the ideal structure's. The strain lies in the fault's plane, and the crystal is free along the normal.", "method": "r²SCAN, with plane waves and PAW, in a periodic cell of 26 atoms with no vacuum, and two boundaries in its 36 Å. Its structure was searched for in the unstrained neutral crystal. The learned potential PET-MAD relaxed 32 shaken starts, of which 24 covered the two sides' translations, and 4 in cells doubled in the plane. r²SCAN relaxed the ideal structure, the potential's lowest and a shake of the best, with the atoms and the cell's third vector free. No atom was added or removed. The best was then shaken and relaxed again with the biaxial strain, so a quite different form that this favours would be missed. The plane waves faded out smoothly about a cutoff of 330 eV, with Gaussian smearing of 0.2 eV, and energies are taken to zero width. It was relaxed on 15×9×1 k-points, and its energy is on 29×18×3. The DFT code's search for lower electronic states ran on each final structure, and included magnetic ones. PBEsol, RPBE and LDA repeated it as single points on r²SCAN's structures, at 300, 300 and 300 eV. The structures were scaled by 0.991 for PBEsol, 1.008 for RPBE and 0.983 for LDA, which brings the pure host to that functional's own volume. There is no spin–orbit coupling, and no vibration or temperature. Neighbours are listed out to 3.49 Å, or to 1.22 times the nearest one's distance if that is more.", "known_errors": "Boundaries of this sort haven't been checked against measurements. Cells half as long again moved 14 faults' energies by 1.2 mJ/m² (0.5%) on average, and at most by 9 (2.5%). A search with about three times the starts changed none of 19 boundaries drawn at random. A metal's expansion is an estimate, corrected by the finer mesh's stress and a guessed stiffness, and can differ by 0.05 Å from its relaxed structure's. The effect of strain or of carriers hasn't been checked against measurements.", "fault_energy_mJ_per_m2": {"r2SCAN": 256, "PBEsol": 282, "RPBE": 248, "LDA": 298}, "agreement": "The methods agree on the sign. They span 50, or 18% of their mean size.", "at_the_fault_r2SCAN": {"energy_for_each_cell_of_the_plane_meV": 205.0, "area_of_that_cell_ang2": 12.84, "on_the_coarser_mesh_mJ_per_m2": 256, "expansion_along_the_normal_ang": 0.01, "nearest_inequivalent_atoms": [{"element": "Nb", "height_ang": -4.88, "neighbours_ang": "2 Nb at 2.804, 4 Nb at 2.833, 1 Nb at 2.921, 1 Nb at 2.967, 2 Nb at 3.271, 2 Nb at 3.286, 1 Nb at 3.305, 1 Nb at 3.328", "bader_charge_e": 0.0}, {"element": "Nb", "height_ang": -3.49, "neighbours_ang": "2 Nb at 2.804, 2 Nb at 2.811, 2 Nb at 2.835, 1 Nb at 2.956, 1 Nb at 2.992, 1 Nb at 3.250, 4 Nb at 3.272, 1 Nb at 3.340", "bader_charge_e": 0.02}, {"element": "Nb", "height_ang": -2.12, "neighbours_ang": "4 Nb at 2.804, 2 Nb at 2.811, 1 Nb at 2.898, 1 Nb at 2.921, 2 Nb at 3.274, 1 Nb at 3.305, 2 Nb at 3.362", "bader_charge_e": -0.02}, {"element": "Nb", "height_ang": -0.71, "neighbours_ang": "4 Nb at 2.804, 1 Nb at 2.898, 1 Nb at 2.992, 4 Nb at 3.036, 1 Nb at 3.250, 2 Nb at 3.362", "bader_charge_e": 0.0}]}, "perfect_crystal_r2SCAN": {"space_group": "Im-3m (229)", "unstrained_cell_to_which_the_indices_refer": {"a_ang": 3.304, "b_ang": 3.304, "c_ang": 3.304, "alpha": 90.0, "beta": 90.0, "gamma": 90.0}, "bulk_modulus_at_fixed_shape_and_sites_GPa": 174, "stress_xx_yy_zz_GPa_tension_positive": [-1.8, -2.2, 0.0], "atoms": [{"element": "Nb", "neighbours_ang": "2 Nb at 2.804, 4 Nb at 2.827, 2 Nb at 2.964, 4 Nb at 3.288, 2 Nb at 3.318", "bader_charge_e": 0.0}]}, "structure_r2SCAN": {"space_group": "Pnnm (58)", "cell_ang": [[2.804, 0.0, 0.0], [0.0, 4.579, 0.0], [0.0, 0.0, 36.27]], "atoms_ang": ["Nb 0.484 2.285 0.704", "Nb 2.385 -0.004 2.099", "Nb 1.484 2.285 3.494", "Nb 0.578 -0.004 4.893", "Nb 2.455 2.285 6.286", "Nb 1.554 -0.004 7.647", "Nb 0.765 2.285 9.062", "Nb 2.167 -0.004 10.480", "Nb 0.152 2.285 11.895", "Nb 1.053 -0.004 13.256", "Nb 1.980 2.285 14.649", "Nb 0.082 -0.004 16.048", "Nb 0.984 2.285 17.443", "Nb 1.886 -0.004 18.838", "Nb -0.016 2.285 20.234", "Nb 0.886 -0.004 21.629", "Nb 1.792 2.285 23.028", "Nb -0.085 -0.004 24.420", "Nb 0.816 2.285 25.781", "Nb 1.605 -0.004 27.197", "Nb 0.203 2.285 28.615", "Nb 2.218 -0.004 30.030", "Nb 1.317 2.285 31.391", "Nb 0.390 -0.004 32.783", "Nb 2.288 2.285 34.183", "Nb 1.386 -0.004 35.578"]}, "run_times": ["r²SCAN relaxation of the perfect crystal, in the DFT code (1 atoms): 10 s on 8 vCPUs (AMD EPYC).", "a search of a boundary's structures on the learned potential PET-MAD (26 atoms): 52 s on 16 vCPUs (AMD EPYC).", "r²SCAN relaxation of a fault, with single points of it and of the perfect crystal, in the DFT code (26 atoms): 2,596 s on 16 vCPUs (Intel Xeon).", "r²SCAN relaxation of a fault under its strain or carriers, with single points of it and of the perfect crystal, in the DFT code (26 atoms): 2,022 s on 16 vCPUs (Intel Xeon).", "PBEsol search for the perfect crystal's volume, in the DFT code (1 atoms): 4 s on 8 vCPUs (AMD EPYC).", "PBEsol single points on r²SCAN's structures, in the DFT code (26 atoms): 362 s on 16 vCPUs (Intel Xeon).", "RPBE search for the perfect crystal's volume, in the DFT code (1 atoms): 4 s on 8 vCPUs (AMD EPYC).", "RPBE single points on r²SCAN's structures, in the DFT code (26 atoms): 774 s on 16 vCPUs (Intel Xeon).", "LDA search for the perfect crystal's volume, in the DFT code (1 atoms): 4 s on 8 vCPUs (AMD EPYC).", "LDA single points on r²SCAN's structures, in the DFT code (26 atoms): 320 s on 16 vCPUs (Intel Xeon)."]}